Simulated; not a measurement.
{"material": "P-3m1 Sc₂C(01-11) on F-43m GaP(110)", "family": "metals on semiconductors and insulators", "design": {"substrate": "GaP", "film": "Sc2C", "fit": 1}, "method": "One abrupt interface between two stoichiometric slabs in vacuum, at 0 K, with the film strained to the substrate. Indices are on the axes of each space group's standard setting. Each crystal was relaxed beforehand in r²SCAN+rVV10 in VASP. The learned potential PET-MAD ranked its faces and endings, and with D3 chose the arrangement, and but for magnetic metals and some other magnets set the film's thinning and inner displacements and each slab's far face, which DFT holds as they are. r²SCAN+rVV10 in our DFT code (PAW, 480 eV, dipole correction) relaxed up to 6 Å on each side of the interface, and the same atoms of each slab alone, for up to three pairs of endings. The values are those of the pair with the highest work of separation less the cost of its two cuts, which is the potential's less what the bare slabs gain in DFT. Band edges are those of the unstrained bulk crystals in HSE06, plus any spin–orbit shift from r²SCAN in VASP, lined up by the atoms' potentials in each slab's middle, and followed to the interface along any field there.", "check_against_measurements": {"summary": "The barriers were compared with published measurements on 249 pairs, whatever face was measured and with a pair's two barriers related by its measured gap, and were 0.45 eV off for electrons and 0.53 for holes (root mean square), with the largest misses on wide gaps. Their differences between two substrates under one metal beat predicting none, though for electrons only narrowly without the gaps of over 5 eV, but those between two metals on one substrate didn't: they were 0.44 eV off against 0.38, though 70% of those measured at 0.2 eV or more had the right sign. The works were compared with those of 62 pairs, mostly from liquid drops on ceramics or glass and then raised by 28% (the median by which the solid metals' calculated surface energies exceed their liquids' measured surface tensions), and were 0.76 J/m² too high on average, most of all on nitrides, SiC and diamond, and their differences were worse than predicting none (1.04 against 0.54 J/m²). The dipole is unchecked. Where two metals' barriers were calculated to differ by 0.65 eV or more, the measured difference was typically a third of that, so a ranking of metals is the calculation's, and may not hold in real contacts. The 25 electron barriers that were calculated at 0.6 eV or less, with 1.5 eV or more for holes, were 0.5 eV too low on average. About a fifth of the library was added after this comparison: most of its magnets, ordered alloys and semimetals, every crystal of over 24 atoms, and those with Pr, Nd or a noble gas. Eleven electron barriers with those metals, seven of them Cr's, were then 0.77 eV off, or 0.43 without Cr on BN, which was 2.2 eV too low. Three more were stopped unfinished.", "properties": {"electron barrier": {"bar": "missed, with an error in a change of substrate of 0.63 eV, against a bar of 0.40 and 1.31 for predicting no change", "least_change_taken_as_resolved": "0.65 eV"}, "hole barrier": {"bar": "missed, with an error in a change of substrate of 0.80 eV, against a bar of 0.40 and 1.71 for predicting no change", "least_change_taken_as_resolved": "0.8 eV"}}, "failed": {"a barrier's change between two metals on one substrate": "an error of 0.44 eV, against a bar of 0.40 and 0.38 for predicting no change", "work of separation": "an error in a change of 1.04 J/m², against a bar of 0.45 and 0.54 for predicting no change"}}, "known_limit": "Against measurements of liquid metals on crystals with a gap, this method's works of separation did worse than predicting no change. They are those of ideal, clean faces, and can be many times the measured ones, above all on diamond, SiC and nitrides. Our DFT code often warns that a k-mesh, which is shifted off Γ, lacks the crystal's symmetry. For 107 bulk crystals with that warning, the HSE06 gaps were within 0.1 eV of VASP's. Its effect on the slabs is untested.", "warnings": ["Nothing tests how far the two crystals would react in time, or whether this interface could be grown. Other faces, endings or oxygen contents can give very different values."], "substrate": {"formula": "GaP", "space_group": "F-43m", "lattice_lengths_A": [5.434, 5.434, 5.434], "face": "(110)", "cells_in_the_ending": 1, "outer_planes_before_relaxing": "GaP, GaP at 1.9 Å", "on_the_relaxed_bare_face": "each element's outermost atom lies at a depth of 0.0 Å for P and 0.6 Å for Ga", "hse06_gap_eV": 2.21, "r2scan_rvv10_gap_without_spin_orbit_coupling_eV": 1.79, "spin_orbit_coupling_included": true, "bare_ionisation_energy_eV": 5.75, "bare_electron_affinity_eV": 3.54}, "film": {"formula": "Sc2C", "space_group": "P-3m1", "lattice_lengths_A": [3.322, 3.322, 5.645], "face": "(01-11)", "cells_in_the_ending": 1, "outer_planes_before_relaxing": "ScC, Sc at 0.6 Å, ScC at 2.7 Å", "on_the_relaxed_bare_face": "each element's outermost atom lies at a depth of 0.0 Å for Sc and 0.3 Å for C", "note": "The lattice lengths are the unstrained crystal's, and the bare levels the strained film's.", "bare_work_function_eV": 3.2}, "fit": "2 cells of Sc₂C(01-11) on 2 of GaP(110), with [2-1-10] along [1-1-2], in 41.8 Å² and 70 atoms; the film is strained by +4.1% and −4.7% in the plane and +0.2% along its normal", "values": {"electron_barrier_eV": 0.67, "hole_barrier_eV": 1.54, "work_of_separation_J_per_m2": 2.11, "shortest_distance_across_A": 1.83, "interface_dipole_eV": -1.01}, "standard_errors": {}, "definitions": {"electron_barrier_eV": "The substrate's conduction edge less the Fermi level.", "hole_barrier_eV": "The Fermi level less the substrate's valence edge.", "work_of_separation_J_per_m2": "The energy to part the interface into two relaxed slabs, with the film still strained.", "shortest_distance_across_A": "The shortest distance between an atom of the substrate and one of the film.", "interface_dipole_eV": "How far joining raises the film's levels against the substrate's, from where a common vacuum level puts them."}, "search": ["the learned potential PET-MAD, with D3's dispersion, relaxed 32 placings, and has a work of separation of 2.27 J/m² for this one", "GaP ends, before relaxing and in one cell of its face, in GaP, GaP at 1.9 Å", "Sc₂C ends, before relaxing and in one cell of its face, in ScC, Sc at 0.6 Å, ScC at 2.7 Å"], "other_endings": [], "bonding": "shortest distance across 1.83 Å (C–P, the film's atom first); contacts within 1.17 times their covalent radii and 0.7 Å of both atoms' shortest: C–P 2.4 per nm² at 1.83 Å, C–Ga 2.4 per nm² at 2.00 Å, Sc–P 4.8 per nm² at 2.65–2.74 Å, Sc–Ga 7.2 per nm² at 2.71–3.08 Å", "structure": {"cell_A": [[3.843, 5.434, 0.0], [-3.843, 5.434, 0.0], [0.0, 0.0, 43.2]], "symbols": "Ga P Ga P Ga P Ga P Ga P Ga P Ga P Ga P Ga P Ga P Ga P Ga P Ga P Ga P Ga P Ga P Ga P Ga P Ga P Ga P Sc C Sc Sc C Sc Sc C Sc Sc C Sc Sc C Sc Sc C Sc Sc C Sc Sc C Sc Sc C Sc Sc C Sc", "substrate_atoms": 40, "positions_from_the_learned_potential_A": [[-1.93, 7.77, 7.34], [-0.01, 1.2, 6.74], [-0.0, 0.0, 8.79], [1.92, 4.08, 8.87], [-1.92, 8.14, 10.8], [-0.0, 1.34, 10.76], [0.0, 0.0, 12.7], [1.92, 4.08, 12.7], [1.92, 2.72, 14.62], [-0.0, 1.36, 14.62], [0.0, 0.0, 16.54], [1.92, 4.08, 16.54], [1.92, 2.72, 18.46], [-0.0, 1.36, 18.46], [0.0, 10.85, 20.34], [1.92, 4.09, 20.36], [1.89, 2.76, 22.27], [0.02, 1.33, 22.25], [-0.02, 0.16, 24.24], [1.92, 4.08, 24.21], [1.92, 7.77, 7.34], [-0.01, 6.64, 6.74], [-0.0, 5.44, 8.79], [-1.92, 4.08, 8.87], [1.92, 8.14, 10.8], [-0.0, 6.77, 10.76], [0.0, 5.43, 12.7], [-1.92, 4.08, 12.7], [-1.92, 2.72, 14.62], [-0.0, 6.79, 14.62], [0.0, 5.43, 16.54], [-1.92, 4.08, 16.54], [-1.92, 2.72, 18.46], [-0.0, 6.79, 18.46], [0.0, 5.43, 20.36], [-1.92, 4.07, 20.44], [1.95, 8.1, 22.33], [-0.03, 6.83, 22.28], [0.05, 5.61, 24.23], [-1.87, 3.97, 24.39], [0.97, 6.28, 36.46], [0.8, 8.45, 36.17], [-3.33, 5.28, 35.99], [0.86, 8.4, 33.94], [-3.28, 5.22, 33.75], [2.19, 4.75, 33.49], [-3.17, 5.07, 31.51], [2.34, 4.63, 31.21], [2.07, 6.9, 30.92], [2.49, 4.49, 28.94], [2.2, 6.74, 28.63], [-1.96, 3.54, 28.45], [2.27, 6.62, 26.4], [-1.86, 3.46, 26.16], [-0.22, 8.45, 25.97], [-0.96, 3.56, 36.46], [-1.12, 5.73, 36.17], [-1.41, 8.0, 35.99], [-1.06, 5.68, 33.94], [-1.36, 7.93, 33.75], [0.27, 2.03, 33.49], [-1.25, 7.79, 31.51], [0.41, 1.91, 31.21], [0.15, 4.18, 30.92], [0.57, 1.79, 28.97], [0.25, 4.05, 28.67], [-0.0, 6.29, 28.45], [0.36, 3.86, 26.44], [0.05, 6.23, 26.16], [-2.15, 5.78, 26.33]], "relaxed_positions_A": [[-1.93, 7.77, 7.34], [-0.01, 1.2, 6.74], [-0.0, 0.0, 8.79], [1.92, 4.08, 8.87], [-1.92, 8.14, 10.8], [-0.0, 1.34, 10.76], [0.0, 0.0, 12.7], [1.92, 4.08, 12.7], [1.92, 2.72, 14.62], [0.0, 1.36, 14.62], [0.0, 0.0, 16.54], [1.92, 4.08, 16.54], [1.92, 2.72, 18.46], [0.0, 1.36, 18.46], [-0.0, 10.84, 20.35], [1.92, 4.07, 20.37], [1.88, 2.73, 22.29], [0.02, 1.32, 22.24], [-0.08, 0.15, 24.25], [1.91, 4.03, 24.23], [1.92, 7.77, 7.34], [-0.01, 6.64, 6.74], [-0.0, 5.44, 8.79], [-1.92, 4.08, 8.87], [1.92, 8.14, 10.8], [-0.0, 6.77, 10.76], [0.0, 5.43, 12.7], [-1.92, 4.08, 12.7], [-1.92, 2.72, 14.62], [0.0, 6.79, 14.62], [0.0, 5.43, 16.54], [-1.92, 4.08, 16.54], [-1.92, 2.72, 18.46], [0.0, 6.79, 18.46], [0.0, 5.43, 20.39], [-1.91, 4.06, 20.43], [1.96, 8.12, 22.36], [-0.01, 6.82, 22.3], [0.07, 5.61, 24.28], [-1.86, 3.98, 24.43], [0.92, 6.34, 36.55], [0.76, 8.51, 36.26], [-3.38, 5.35, 36.07], [0.82, 8.46, 34.03], [-3.33, 5.28, 33.83], [2.15, 4.81, 33.58], [-3.21, 5.14, 31.6], [2.29, 4.7, 31.3], [2.02, 6.97, 31.0], [2.47, 4.54, 29.02], [2.17, 6.79, 28.72], [-1.96, 3.58, 28.46], [2.32, 6.6, 26.48], [-1.83, 3.46, 26.18], [-0.21, 8.48, 25.99], [-1.0, 3.63, 36.55], [-1.16, 5.8, 36.26], [-1.46, 8.06, 36.07], [-1.11, 5.74, 34.03], [-1.41, 8.0, 33.83], [0.23, 2.1, 33.58], [-1.29, 7.85, 31.6], [0.37, 1.98, 31.3], [0.1, 4.25, 31.0], [0.55, 1.84, 29.04], [0.24, 4.08, 28.74], [-0.02, 6.3, 28.47], [0.4, 3.87, 26.5], [0.06, 6.25, 26.17], [-2.15, 5.82, 26.3]], "largest_force_eV_per_A": 0.036}, "run_times": ["structure search with the learned potential PET-MAD and D3 (70 atoms): 106 s on 16 vCPUs (Intel Xeon).", "r²SCAN+rVV10 potentials and edges of a bulk crystal in our DFT code (2 atoms): 3 s on 16 vCPUs (AMD EPYC).", "HSE06 band edges of a bulk crystal in our DFT code (2 atoms): 8 s on 16 vCPUs (Intel Xeon).", "r²SCAN+rVV10 relaxation of a slab in our DFT code, 3 runs (30 to 70 atoms): 25 to 173 s each on 16 vCPUs (AMD EPYC, Intel Xeon).", "r²SCAN+rVV10 single point of a slab in our DFT code, 3 runs (30 to 70 atoms): 29 to 162 s each on 16 vCPUs (AMD EPYC, Intel Xeon)."]}